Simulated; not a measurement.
{"material": "Fm-3m TiN(100) on P6₃mc InN(11-20)", "family": "metals on semiconductors and insulators", "design": {"substrate": "InN", "film": "TiN", "fit": 1}, "method": "One abrupt interface between two stoichiometric slabs in vacuum, at 0 K, with the film strained to the substrate. Indices are on the axes of each space group's standard setting. Each crystal was relaxed beforehand in r²SCAN+rVV10 in VASP. The learned potential PET-MAD ranked its faces and endings, and with D3 chose the arrangement, and but for magnetic metals and some other magnets set the film's thinning and inner displacements and each slab's far face, which DFT holds as they are. r²SCAN+rVV10 in our DFT code (PAW, 480 eV, dipole correction) relaxed up to 6 Å on each side of the interface, and the same atoms of each slab alone, for up to three pairs of endings. The values are those of the pair with the highest work of separation less the cost of its two cuts, which is the potential's less what the bare slabs gain in DFT. Band edges are those of the unstrained bulk crystals in HSE06, plus any spin–orbit shift from r²SCAN in VASP, lined up by the atoms' potentials in each slab's middle, and followed to the interface along any field there.", "check_against_measurements": {"summary": "The barriers were compared with published measurements on 249 pairs, whatever face was measured and with a pair's two barriers related by its measured gap, and were 0.45 eV off for electrons and 0.53 for holes (root mean square), with the largest misses on wide gaps. Their differences between two substrates under one metal beat predicting none, though for electrons only narrowly without the gaps of over 5 eV, but those between two metals on one substrate didn't: they were 0.44 eV off against 0.38, though 70% of those measured at 0.2 eV or more had the right sign. The works were compared with those of 62 pairs, mostly from liquid drops on ceramics or glass and then raised by 28% (the median by which the solid metals' calculated surface energies exceed their liquids' measured surface tensions), and were 0.76 J/m² too high on average, most of all on nitrides, SiC and diamond, and their differences were worse than predicting none (1.04 against 0.54 J/m²). The dipole is unchecked. Where two metals' barriers were calculated to differ by 0.65 eV or more, the measured difference was typically a third of that, so a ranking of metals is the calculation's, and may not hold in real contacts. The 25 electron barriers that were calculated at 0.6 eV or less, with 1.5 eV or more for holes, were 0.5 eV too low on average. About a fifth of the library was added after this comparison: most of its magnets, ordered alloys and semimetals, every crystal of over 24 atoms, and those with Pr, Nd or a noble gas. Eleven electron barriers with those metals, seven of them Cr's, were then 0.77 eV off, or 0.43 without Cr on BN, which was 2.2 eV too low. Three more were stopped unfinished.", "properties": {"electron barrier": {"bar": "missed, with an error in a change of substrate of 0.63 eV, against a bar of 0.40 and 1.31 for predicting no change", "least_change_taken_as_resolved": "0.65 eV"}, "hole barrier": {"bar": "missed, with an error in a change of substrate of 0.80 eV, against a bar of 0.40 and 1.71 for predicting no change", "least_change_taken_as_resolved": "0.8 eV"}}, "failed": {"a barrier's change between two metals on one substrate": "an error of 0.44 eV, against a bar of 0.40 and 0.38 for predicting no change", "work of separation": "an error in a change of 1.04 J/m², against a bar of 0.45 and 0.54 for predicting no change"}}, "known_limit": "Against measurements of liquid metals on crystals with a gap, this method's works of separation did worse than predicting no change. They are those of ideal, clean faces, and can be many times the measured ones, above all on diamond, SiC and nitrides.", "warnings": ["Nothing tests how far the two crystals would react in time, or whether this interface could be grown. Other faces, endings or oxygen contents can give very different values."], "caution": "Some of these results are doubtful; see the notes after them.", "substrate": {"formula": "InN", "space_group": "P6_3mc", "lattice_lengths_A": [3.54, 3.54, 5.723], "face": "(11-20)", "cells_in_the_ending": 1, "outer_planes_before_relaxing": "In₂N₂, In₂N₂ at 1.8 Å", "on_the_relaxed_bare_face": "each element's outermost atom lies at a depth of 0.0 Å for N and 0.2 Å for In", "hse06_gap_eV": 0.68, "r2scan_rvv10_gap_without_spin_orbit_coupling_eV": 0.04, "spin_orbit_coupling_included": true, "bare_ionisation_energy_eV": 5.95, "bare_electron_affinity_eV": 5.27}, "film": {"formula": "TiN", "space_group": "Fm-3m", "lattice_lengths_A": [4.233, 4.233, 4.233], "face": "(100)", "cells_in_the_ending": 1, "outer_planes_before_relaxing": "TiN, TiN at 2.1 Å", "on_the_relaxed_bare_face": "each element's outermost atom lies at a depth of 0.0 Å for N and 0.2 Å for Ti", "note": "The lattice lengths are the unstrained crystal's, and the bare levels the strained film's.", "bare_work_function_eV": 2.85}, "fit": "4 cells of TiN(100) on 1 of InN(11-20), with [01-1] along [0001], in 35.1 Å² and 100 atoms; the film is strained by +2.5% and −4.4% in the plane and +0.4% along its normal", "values": {"electron_barrier_eV": -0.81, "hole_barrier_eV": 1.49, "work_of_separation_J_per_m2": 2.12, "shortest_distance_across_A": 1.87, "interface_dipole_eV": -1.61}, "standard_errors": {"electron_barrier_eV": 0.81, "hole_barrier_eV": 0.81, "interface_dipole_eV": 0.81}, "definitions": {"electron_barrier_eV": "The substrate's conduction edge less the Fermi level.", "hole_barrier_eV": "The Fermi level less the substrate's valence edge.", "work_of_separation_J_per_m2": "The energy to part the interface into two relaxed slabs, with the film still strained.", "shortest_distance_across_A": "The shortest distance between an atom of the substrate and one of the film.", "interface_dipole_eV": "How far joining raises the film's levels against the substrate's, from where a common vacuum level puts them.", "standard_errors": "Rough allowances for tied endings, a field in a slab, charge in r²SCAN's bands or a semimetal's gap on the k-mesh. They aren't statistical, and leave out the method's own error."}, "search": ["the learned potential PET-MAD, with D3's dispersion, relaxed 32 placings, and has a work of separation of 1.84 J/m² for this one", "InN ends, before relaxing and in one cell of its face, in In₂N₂, In₂N₂ at 1.8 Å", "TiN ends, before relaxing and in one cell of its face, in TiN, TiN at 2.1 Å"], "other_endings": [], "bonding": "shortest distance across 1.87 Å (Ti–N, the film's atom first); contacts within 1.17 times their covalent radii and 0.7 Å of both atoms' shortest: Ti–N 5.7 per nm² at 1.87 Å, Ti–In 5.7 per nm² at 2.74 Å", "structure": {"cell_A": [[5.723, 0.0, 0.0], [0.0, 6.132, 0.0], [0.0, 0.0, 48.0]], "symbols": "In In N N In In N N In In N N In In N N In In N N In In N N In In N N In In N N In In N N In In N N In In N N In In N N In In N N Ti N Ti N Ti N Ti N Ti N Ti N Ti N Ti N Ti N Ti N Ti N Ti N Ti N Ti N Ti N Ti N Ti N Ti N Ti N Ti N Ti N Ti N Ti N Ti N", "substrate_atoms": 52, "positions_from_the_learned_potential_A": [[5.6, 3.88, 6.98], [2.74, 2.25, 6.97], [3.57, 4.13, 6.73], [0.71, 2.0, 6.73], [0.01, 0.99, 8.48], [2.87, 5.14, 8.48], [3.57, 1.03, 8.52], [0.71, 5.1, 8.52], [0.0, 4.08, 10.32], [2.87, 2.05, 10.32], [3.56, 4.1, 10.28], [0.7, 2.03, 10.28], [0.01, 1.02, 12.06], [2.87, 5.11, 12.06], [3.57, 1.02, 12.06], [0.7, 5.11, 12.06], [0.01, 4.09, 13.83], [2.87, 2.04, 13.83], [3.57, 4.09, 13.83], [0.7, 2.04, 13.83], [0.01, 1.02, 15.6], [2.87, 5.11, 15.6], [3.57, 1.02, 15.6], [0.7, 5.11, 15.6], [0.01, 4.09, 17.37], [2.87, 2.04, 17.37], [3.57, 4.09, 17.37], [0.7, 2.04, 17.37], [0.01, 1.02, 19.14], [2.87, 5.11, 19.14], [3.57, 1.02, 19.14], [0.7, 5.11, 19.14], [0.01, 4.09, 20.91], [2.87, 2.04, 20.91], [3.57, 4.09, 20.91], [0.7, 2.04, 20.91], [0.01, 1.02, 22.68], [2.87, 5.11, 22.68], [3.57, 1.02, 22.68], [0.7, 5.11, 22.68], [0.0, 4.07, 24.42], [2.86, 2.06, 24.42], [3.56, 4.1, 24.47], [0.7, 2.04, 24.47], [0.01, 1.0, 26.22], [2.87, 5.13, 26.22], [3.57, 1.04, 26.17], [0.71, 5.09, 26.17], [0.15, 4.19, 28.02], [3.01, 1.94, 28.02], [3.49, 4.22, 28.1], [0.64, 1.91, 28.1], [4.88, 3.06, 41.09], [3.45, 4.6, 41.27], [3.45, 4.6, 39.08], [4.88, 3.06, 39.1], [4.88, 3.07, 36.99], [3.45, 4.6, 36.96], [3.45, 4.6, 34.86], [4.88, 3.06, 34.86], [4.88, 3.06, 32.69], [3.45, 4.59, 32.77], [3.45, 4.51, 29.95], [4.87, 3.04, 30.61], [2.02, 3.06, 41.09], [0.59, 4.6, 41.27], [0.59, 4.6, 39.08], [2.02, 3.06, 39.1], [2.02, 3.07, 36.99], [0.59, 4.6, 36.96], [0.58, 4.6, 34.82], [2.02, 3.06, 34.86], [2.02, 3.07, 32.69], [0.58, 4.6, 32.73], [0.6, 4.68, 30.7], [2.01, 3.09, 30.61], [4.88, 6.13, 41.09], [3.45, 1.53, 41.27], [3.45, 1.53, 39.08], [4.88, 6.13, 39.1], [4.88, 6.13, 36.99], [3.45, 1.53, 36.96], [3.45, 1.53, 34.82], [4.88, 6.13, 34.87], [4.88, 6.13, 32.72], [3.44, 1.53, 32.73], [3.47, 1.45, 30.7], [4.88, 0.01, 30.56], [2.02, 6.13, 41.09], [0.59, 1.53, 41.27], [0.59, 1.53, 39.08], [2.02, 6.13, 39.1], [2.02, 6.13, 36.99], [0.59, 1.53, 36.96], [0.59, 1.53, 34.86], [2.02, 6.13, 34.87], [2.02, 6.13, 32.72], [0.59, 1.53, 32.77], [0.6, 1.62, 29.95], [2.02, 6.11, 30.56]], "relaxed_positions_A": [[5.6, 3.88, 6.98], [2.74, 2.25, 6.97], [3.57, 4.13, 6.73], [0.71, 2.0, 6.73], [0.01, 0.99, 8.48], [2.87, 5.14, 8.48], [3.57, 1.03, 8.52], [0.71, 5.1, 8.52], [0.0, 4.08, 10.32], [2.87, 2.05, 10.32], [3.56, 4.1, 10.28], [0.7, 2.03, 10.28], [0.01, 1.02, 12.06], [2.87, 5.11, 12.06], [3.57, 1.02, 12.06], [0.7, 5.11, 12.06], [0.01, 4.09, 13.83], [2.87, 2.04, 13.83], [3.57, 4.09, 13.83], [0.7, 2.04, 13.83], [0.01, 1.02, 15.6], [2.87, 5.11, 15.6], [3.57, 1.02, 15.6], [0.7, 5.11, 15.6], [0.01, 4.09, 17.37], [2.87, 2.04, 17.37], [3.57, 4.09, 17.37], [0.7, 2.04, 17.37], [0.01, 1.02, 19.14], [2.87, 5.11, 19.14], [3.57, 1.02, 19.14], [0.7, 5.11, 19.14], [0.01, 4.09, 20.91], [2.87, 2.04, 20.91], [3.57, 4.09, 20.91], [0.7, 2.04, 20.91], [0.01, 1.02, 22.68], [2.87, 5.11, 22.68], [3.57, 1.02, 22.68], [0.7, 5.11, 22.68], [-0.0, 4.07, 24.43], [2.86, 2.06, 24.43], [3.56, 4.1, 24.47], [0.7, 2.03, 24.47], [0.01, 1.0, 26.24], [2.87, 5.13, 26.24], [3.57, 1.03, 26.17], [0.71, 5.1, 26.17], [0.14, 4.19, 28.02], [3.0, 1.94, 28.02], [3.52, 4.2, 28.1], [0.66, 1.93, 28.1], [4.88, 3.06, 41.08], [3.45, 4.6, 41.27], [3.45, 4.6, 39.07], [4.88, 3.06, 39.09], [4.88, 3.07, 36.98], [3.45, 4.6, 36.96], [3.45, 4.59, 34.85], [4.88, 3.07, 34.86], [4.88, 3.06, 32.65], [3.45, 4.6, 32.75], [3.46, 4.52, 29.94], [4.88, 3.05, 30.61], [2.02, 3.06, 41.08], [0.59, 4.6, 41.27], [0.59, 4.6, 39.07], [2.02, 3.06, 39.09], [2.02, 3.07, 36.98], [0.59, 4.6, 36.96], [0.59, 4.61, 34.78], [2.02, 3.06, 34.86], [2.02, 3.07, 32.65], [0.59, 4.59, 32.7], [0.6, 4.69, 30.67], [2.02, 3.08, 30.61], [4.88, 6.13, 41.08], [3.45, 1.53, 41.27], [3.45, 1.53, 39.07], [4.88, 6.13, 39.09], [4.88, 6.13, 36.98], [3.45, 1.53, 36.96], [3.45, 1.52, 34.78], [4.88, 6.13, 34.85], [4.88, 6.13, 32.71], [3.45, 1.54, 32.7], [3.46, 1.44, 30.67], [4.89, 0.01, 30.55], [2.02, 6.13, 41.08], [0.59, 1.53, 41.27], [0.59, 1.53, 39.07], [2.02, 6.13, 39.09], [2.02, 6.13, 36.98], [0.59, 1.53, 36.96], [0.59, 1.54, 34.85], [2.02, 6.13, 34.85], [2.02, 6.13, 32.71], [0.59, 1.53, 32.75], [0.6, 1.61, 29.94], [2.02, 6.12, 30.55]], "largest_force_eV_per_A": 0.023}, "notes_on_the_results": {"warnings": ["r²SCAN all but closes InN's gap, so its edges are less sure.", "The Fermi level has reached r²SCAN's own conduction band, whose carriers hold it back, so the barriers are less sure. The edges are read just behind the relaxed atoms.", "A negative barrier's size isn't reliable, since the edges were corrected after the charge had settled, and the k-mesh misses the band's extremum. It means that there is little or no barrier, and that the other is about the gap."]}, "run_times": ["structure search with the learned potential PET-MAD and D3 (100 atoms): 106 s on 16 vCPUs (Intel Xeon).", "r²SCAN+rVV10 potentials and edges of a bulk crystal in our DFT code (4 atoms): 4 s on 16 vCPUs (AMD EPYC).", "HSE06 band edges of a bulk crystal in our DFT code (4 atoms): 6 s on 16 vCPUs (AMD EPYC).", "r²SCAN+rVV10 relaxation of a slab in our DFT code, 3 runs (48 to 100 atoms): 69 to 178 s each on 16 vCPUs (AMD EPYC, Intel Xeon).", "r²SCAN+rVV10 single point of a slab in our DFT code, 3 runs (48 to 100 atoms): 31 to 204 s each on 16 vCPUs (AMD EPYC)."]}